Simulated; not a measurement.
{"formula": "Sc2MnSi", "space_group": "Amm2", "property": "magnetocrystalline anisotropy and orbital moments", "method": {"name": "r²SCAN with spin–orbit coupling, in the projected form, by second variation, summed by tetrahedra", "program": "dft", "known_error": "On 20 ferromagnetic metals in our tests, given their measured structures and orders, it had the measured easy direction for 16 and the anisotropy constant within a factor of two for 10, but another order can reverse its sign. r²SCAN has no unique form for spins that can tilt. On 60 random magnets with small cells, in the DFT code but with smearing, older PAW data and coarser k-meshes, the spin–orbit part in its multicollinear form, which we trust less, differed from the projected form's by a median of 21%, and had the other sign for 6. In the projected form, second variation came within 10% of self-consistent runs for 56 of the 58 of those that had both."}, "notes": ["The anisotropy field is 2K/M, the magnetic hardness is √(K/μ₀M²), and the bound on the energy product is for a coercivity as large as that field.", "The anisotropy is for 0 K, and includes the dipolar energy. We haven't tested the orbital moments against measurements.", "An element's sites are numbered as they come in the structure.", "The remaining notes are on the crystal's structure and ground state.", "r²SCAN can give a metal moments that are too large, or that the real one lacks, and can choose the wrong order."], "caution": "The crystal's structure or ground state is in some doubt; see the notes after the results.", "structure": {"cell": {"a": 4.128, "b": 3.477, "c": 10.485}, "sites": [["Sc", "2a", 0, 0, 0], ["Sc", "2b", 0.5, 0, 0.2982], ["Mn", "2a", 0, 0, 0.7159], ["Si", "2b", 0.5, 0, 0.5795]], "relaxed_in": "r²SCAN", "starting_structure": "a guess, made by putting other elements into a known structure and scaling its cell"}, "values": {"anisotropy_constant_MJ_per_m3": 0.1, "anisotropy_energy_meV_per_magnetic_atom": 0.048, "easy_axis": "b", "hard_axis": "c", "direction_is_clear_of_the_k_point_error": true, "anisotropy_field_T": 0.63, "magnetic_hardness_parameter": 0.87, "bound_on_the_energy_product_kJ_per_m3": 34, "spin_magnetisation_T": 0.41, "orbital_moments_μB": {"spins along b": {"Mn": 0.012}, "spins along a": {"Mn": 0.013}}}, "ground_state": {"method": "r²SCAN", "program": "dft", "energy_above_hull_meV_per_atom": 96, "magnetic_order": "ferromagnetic"}, "notes_on_the_results": {"notes": ["Spin–orbit coupling is added to the collinear state by second variation. In r²SCAN the spin moments within atomic spheres are Sc1 −0.24, Sc2 −0.29, Mn 3.50 μB.", "The easiest direction is b. Spins along a cost 0.048 meV per magnetic atom more, and along c, the hardest, 0.082. The barrier between the first two is K = 0.103 MJ/m³, to within about 0.050 from the k-points and how they are summed.", "In meV per magnetic atom, the energy along a less that along b is made of +0.0270 from spin–orbit coupling in second variation with smearing, +0.0011 from removing the smearing and +0.0202 from the dipolar fields between the atoms (without a sample's shape). Half the change in each element's spin–orbit energy is Sc −0.0125, Mn +0.0345, Si +0.0049. That splits what two elements cause together equally between them, and would add up to the first part if second order were exact.", "Orbital moments are means over a site's atoms, projected on orthogonalised (Löwdin) atomic orbitals, in second variation, and positive where parallel to the atom's spin.", "The dipolar part is summed over the spin density of the run without spin–orbit coupling. It leaves out each atom's field on itself, taking an atom to be all the points that lie nearest to it. With touching spheres as the atoms, it would be +0.0153 meV per magnetic atom, in place of +0.0202.", "In its projected form, r²SCAN sees the spin density only along the direction that is being tested, so a tilt of the spins away from that direction has no exchange field.", "The finest k-mesh has 5,400 points. The directions' energies are summed on it by tetrahedra, which have no smearing but converge more slowly with the k-mesh. The density, the spin and orbital moments and the elements' shares have a Gaussian smearing of 0.1 eV. The PAW data and the cutoff, of 528 eV, are the defaults of the DFT code.", "The remaining notes are on the crystal's structure and ground state.", "The crystal's relaxation moved far from the starting structure."]}, "run_times": {"this_property": ["r²SCAN single point (4 atoms, 675 k-points, spin-polarised): 52 s on 4 vCPUs (Intel Xeon).", "NumPy and SciPy, dipolar sum over the spin density: 3 s on 4 vCPUs (Intel Xeon).", "r²SCAN single point with force-theorem magnetic anisotropy, continued from the converged state (4 atoms, 675 k-points, 5,400-point k-mesh for the non-self-consistent bands, spin-polarised): 7.0 min on 4 vCPUs (Intel Xeon).", "Together these used 32 vCPU-minutes."]}}